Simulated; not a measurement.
{"material": "amorphous Ge₁₄As₇S₆₀.₈Se₁₈.₂", "family": "chalcogenide glasses", "design": {"Ge": 14, "As": 7, "Sb": 0, "Si": 0, "Ga": 0, "chalcogens": {"S": 77, "Se": 23}}, "nominal_atomic_percent": {"Ge": 14, "As": 7, "S": 60.83, "Se": 18.17}, "method": "One small cell of this glass, which a learned potential quenched from the melt. r²SCAN-D3 in the DFT code relaxed the atoms without spin, in a cell whose volume the potential had set, and HSE06 was run on the result. A gap lies between a cell's highest filled and lowest empty levels at Γ. The gap without tail states leaves about four orbitals per hundred atoms out of each band. The formation energy is from the elements' crystals, with no correction. The quench is many orders of magnitude faster than any real melt's, and the glass has no hydrogen or pores, so a deposited film may be denser or lighter. This composition may crystallise or unmix when it is really melted. In tests r²SCAN-D3 lowered the potential's resting cells by 20 to 75 meV/atom, so the potential's structures are approximate.", "check_against_measurements": "None of these values has been checked against measurements.", "atoms_in_the_cell": {"As": 6, "Ge": 11, "S": 49, "Se": 15}, "shows_crystalline_order": false, "formation_energy_ev_per_atom": -0.089, "r2scan_gap_ev": 1.716, "r2scan_gap_without_tail_states_ev": 2.142, "hse06_gap_ev": 2.259, "hse06_gap_without_tail_states_ev": 2.809, "relaxation": {"converged": true, "steps": 29, "energy_change_ev": -3.805, "largest_force_left_ev_per_angstrom": 0.067}, "structure_from_the_learned_potential": {"cubic_cell_side_angstrom": 13.388, "positions_angstrom": {"As": [[1.856, 8.178, 5.254], [5.346, 7.92, 11.998], [10.631, 6.195, 9.208], [3.115, 11.128, 4.055], [0.722, 1.188, 8.842], [7.28, 12.491, 1.0]], "Ge": [[7.026, 12.263, 4.317], [9.28, 9.219, 13.132], [12.499, 9.658, 12.39], [7.084, 0.567, 11.257], [3.447, 5.187, 11.785], [0.432, 13.249, 5.304], [7.126, 13.211, 7.642], [12.286, 2.445, 6.837], [1.744, 7.986, 11.173], [5.303, 3.152, 9.843], [8.291, 10.131, 6.55]], "S": [[12.159, 2.545, 1.201], [11.958, 0.734, 8.238], [1.981, 3.739, 2.363], [3.755, 8.738, 10.586], [6.429, 4.482, 3.911], [7.525, 2.008, 7.327], [12.679, 2.818, 11.384], [10.281, 8.445, 8.717], [4.783, 7.174, 5.358], [8.534, 0.856, 1.778], [9.228, 0.023, 11.821], [12.875, 10.591, 10.379], [2.655, 3.345, 4.248], [5.838, 0.258, 13.075], [10.748, 3.498, 11.541], [4.258, 2.078, 4.072], [6.552, 8.973, 1.556], [5.599, 2.983, 2.814], [7.245, 2.759, 10.882], [6.777, 8.149, 8.863], [12.662, 10.507, 6.881], [9.552, 11.601, 10.932], [7.414, 6.456, 7.853], [0.677, 3.271, 7.886], [5.294, 9.663, 0.106], [1.573, 12.727, 3.473], [5.675, 12.557, 6.063], [1.061, 8.84, 13.124], [1.379, 5.773, 11.197], [8.038, 10.276, 4.345], [9.826, 8.484, 6.749], [11.231, 5.601, 7.09], [11.853, 11.294, 0.419], [3.579, 1.977, 10.715], [4.145, 6.578, 13.386], [10.446, 3.722, 6.822], [12.857, 1.492, 12.944], [12.783, 1.772, 4.776], [13.12, 6.461, 2.303], [6.298, 9.568, 7.48], [7.931, 7.706, 0.703], [3.903, 5.82, 6.652], [10.955, 8.045, 12.248], [10.131, 10.592, 1.32], [4.837, 5.329, 10.055], [12.116, 11.743, 5.407], [5.673, 12.425, 2.577], [8.43, 5.448, 9.248], [8.104, 10.271, 11.52]], "Se": [[3.398, 2.984, 12.68], [12.835, 8.364, 5.551], [1.921, 6.008, 2.325], [12.56, 6.151, 4.392], [4.995, 6.149, 3.424], [2.55, 10.266, 6.224], [5.444, 2.734, 7.506], [8.695, 0.561, 3.941], [10.613, 3.887, 0.348], [0.483, 8.892, 9.351], [9.211, 12.125, 7.443], [2.153, 9.286, 2.891], [1.945, 13.325, 7.139], [2.199, 6.919, 7.524], [5.974, 12.664, 9.627]]}}, "structure_relaxed_by_dft": {"cubic_cell_side_angstrom": 13.388, "positions_angstrom": {"As": [[2.435, 8.364, 4.592], [5.353, 7.509, 11.989], [11.31, 6.548, 9.0], [3.323, 11.635, 4.241], [0.364, 1.081, 9.051], [7.666, 13.14, 1.31]], "Ge": [[7.019, 12.206, 4.482], [9.527, 9.26, 0.008], [12.733, 9.866, 12.491], [7.239, 0.756, 11.374], [3.144, 5.099, 11.5], [0.141, 13.09, 5.5], [7.188, 13.104, 7.813], [11.928, 2.359, 7.086], [1.882, 8.179, 11.086], [5.395, 3.173, 9.712], [8.135, 9.867, 6.653]], "S": [[11.433, 1.714, 0.962], [11.57, 0.705, 8.546], [1.16, 3.375, 2.028], [3.995, 8.668, 10.57], [6.393, 4.861, 3.914], [7.954, 1.816, 7.749], [12.937, 3.167, 12.106], [10.873, 8.604, 8.159], [4.576, 5.991, 6.74], [8.072, 1.539, 2.693], [9.39, 0.119, 11.675], [13.247, 11.048, 10.68], [2.265, 3.182, 3.745], [6.103, 0.569, 13.287], [11.032, 3.479, 11.523], [4.117, 2.499, 3.162], [6.633, 8.43, 1.586], [5.207, 4.089, 2.435], [7.159, 2.968, 11.034], [7.299, 8.215, 9.393], [12.861, 9.849, 5.786], [9.374, 11.596, 10.93], [7.732, 6.286, 8.593], [0.333, 3.166, 8.117], [5.51, 9.249, 0.062], [1.206, 12.428, 3.679], [5.673, 12.757, 6.212], [1.24, 8.85, 13.114], [1.29, 6.049, 10.717], [7.455, 10.018, 4.554], [9.768, 8.377, 6.425], [11.586, 5.566, 6.915], [11.992, 11.349, 0.623], [3.585, 1.925, 10.23], [3.865, 6.301, 13.228], [10.358, 3.951, 6.789], [12.591, 1.188, 12.793], [12.409, 1.591, 5.041], [12.505, 6.259, 1.855], [6.37, 9.175, 7.864], [8.31, 7.533, 0.771], [2.605, 5.523, 6.574], [11.119, 8.37, 12.113], [10.615, 10.256, 1.707], [4.654, 5.261, 9.871], [11.821, 11.546, 5.535], [5.919, 12.349, 2.568], [9.3, 5.723, 9.724], [8.117, 10.496, 12.138]], "Se": [[3.04, 2.82, 12.174], [0.097, 9.095, 3.764], [1.169, 5.523, 1.446], [12.428, 6.895, 3.926], [5.45, 6.661, 4.793], [2.933, 10.083, 6.094], [6.08, 2.915, 7.432], [8.976, 0.187, 4.194], [9.831, 2.989, 13.387], [0.594, 9.327, 9.438], [9.152, 11.869, 7.413], [3.322, 9.901, 2.67], [1.514, 13.057, 7.404], [1.449, 7.373, 6.933], [6.064, 12.72, 9.866]]}}, "run_times": ["a learned potential's quench at 0.5 K/ps in LAMMPS, 4 melts to a run, 4 runs (398 to 401 atoms): 4,049 to 5,259 s each on 4 vCPUs (AMD EPYC, Intel Xeon).", "a learned potential's quench of 6 small cells in LAMMPS (79 atoms): 228 s on 4 vCPUs (AMD EPYC).", "r²SCAN-D3 relaxation, 6 runs (79 to 81 atoms): 134 to 504 s each on 16 vCPUs (AMD EPYC, Intel Xeon).", "r²SCAN-D3 single point, 6 runs (79 to 81 atoms): 6 to 13 s each on 16 vCPUs (AMD EPYC, Intel Xeon).", "HSE06 single point, 5 runs (79 to 81 atoms): 17 to 33 s each on 16 vCPUs (AMD EPYC, Intel Xeon).", "HSE06 single point (81 atoms): 470 s on 16 vCPUs (Intel Xeon)."]}